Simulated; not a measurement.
{"material": "amorphous Ge₃₅Sb₁₂S₅₃", "family": "chalcogenide glasses", "design": {"Ge": 35, "As": 0, "Sb": 12, "Si": 0, "Ga": 0, "chalcogens": {"S": 100}}, "nominal_atomic_percent": {"Ge": 35, "Sb": 12, "S": 53.0}, "method": "One small cell of this glass, which a learned potential quenched from the melt. r²SCAN-D3 in the DFT code relaxed the atoms without spin, in a cell whose volume the potential had set, and HSE06 was run on the result. A gap lies between a cell's highest filled and lowest empty levels at Γ. The gap without tail states leaves about four orbitals per hundred atoms out of each band. The formation energy is from the elements' crystals, with no correction. The quench is many orders of magnitude faster than any real melt's, and the glass has no hydrogen or pores, so a deposited film may be denser or lighter. This composition may crystallise or unmix when it is really melted. In tests r²SCAN-D3 lowered the potential's resting cells by 20 to 75 meV/atom, so the potential's structures are approximate.", "check_against_measurements": "None of these values has been checked against measurements.", "atoms_in_the_cell": {"Ge": 29, "S": 44, "Sb": 10}, "shows_crystalline_order": false, "formation_energy_ev_per_atom": -0.198, "r2scan_gap_ev": 0.638, "r2scan_gap_without_tail_states_ev": 1.852, "hse06_gap_ev": 0.931, "hse06_gap_without_tail_states_ev": 2.313, "relaxation": {"converged": true, "steps": 20, "energy_change_ev": -2.601, "largest_force_left_ev_per_angstrom": 0.039}, "structure_from_the_learned_potential": {"cubic_cell_side_angstrom": 12.955, "positions_angstrom": {"Ge": [[12.448, 0.847, 3.64], [9.837, 2.243, 1.902], [11.919, 7.017, 10.622], [3.812, 0.217, 7.216], [10.869, 8.852, 7.188], [12.908, 0.62, 7.742], [5.224, 0.686, 5.264], [6.044, 7.012, 3.041], [1.723, 4.865, 8.584], [12.265, 5.588, 6.394], [3.921, 2.524, 9.95], [4.701, 11.221, 0.443], [11.109, 3.133, 11.613], [7.522, 7.512, 6.633], [8.21, 10.315, 8.504], [9.923, 9.614, 2.282], [1.338, 8.343, 12.513], [0.618, 9.94, 8.649], [6.186, 10.345, 5.517], [1.815, 3.894, 12.165], [1.58, 6.906, 10.324], [11.315, 2.399, 9.192], [1.527, 11.032, 5.069], [2.573, 2.733, 5.06], [3.297, 8.195, 1.151], [7.376, 3.733, 3.628], [4.56, 4.341, 5.456], [10.533, 6.975, 5.019], [12.603, 10.952, 1.184]], "S": [[4.59, 0.474, 9.314], [1.815, 2.232, 10.677], [8.282, 11.178, 10.555], [0.77, 12.079, 9.284], [10.59, 4.322, 2.241], [1.568, 5.876, 6.523], [12.631, 12.553, 5.568], [2.421, 8.754, 9.251], [11.634, 9.179, 9.57], [2.026, 1.698, 7.095], [5.38, 7.347, 0.888], [3.443, 0.997, 3.862], [9.743, 7.681, 0.92], [6.219, 10.944, 7.693], [6.9, 11.327, 0.829], [11.539, 5.734, 8.617], [5.245, 4.755, 3.161], [3.073, 5.667, 11.694], [0.204, 9.415, 6.503], [10.233, 0.749, 3.498], [8.027, 9.08, 5.112], [6.334, 2.665, 5.626], [10.855, 1.419, 0.088], [7.599, 2.195, 1.903], [9.942, 0.575, 9.431], [12.658, 4.628, 12.359], [11.886, 3.41, 5.935], [2.238, 3.142, 1.255], [0.659, 12.756, 2.02], [10.487, 11.11, 0.587], [5.263, 3.203, 11.658], [8.226, 8.047, 8.702], [4.779, 10.019, 11.511], [12.499, 9.33, 2.793], [3.621, 10.211, 2.163], [8.734, 5.758, 5.959], [3.027, 11.115, 6.87], [5.323, 7.157, 6.752], [6.564, 12.161, 4.262], [4.005, 4.214, 8.496], [9.926, 10.968, 7.253], [0.897, 10.525, 12.33], [2.191, 6.834, 2.608], [3.573, 0.096, 12.812]], "Sb": [[7.395, 1.878, 11.602], [8.778, 4.428, 11.539], [7.8, 1.542, 8.737], [12.904, 7.127, 1.56], [4.411, 1.975, 1.187], [8.899, 6.182, 2.704], [7.147, 9.55, 12.055], [0.26, 3.423, 3.863], [4.404, 8.431, 4.817], [9.212, 4.166, 8.723]]}}, "structure_relaxed_by_dft": {"cubic_cell_side_angstrom": 12.955, "positions_angstrom": {"Ge": [[12.463, 0.966, 3.586], [9.808, 2.553, 1.998], [11.728, 6.975, 10.39], [3.669, 0.132, 7.217], [10.871, 9.039, 7.202], [12.583, 0.639, 7.396], [5.144, 0.541, 5.251], [5.915, 6.777, 2.968], [1.98, 4.349, 8.441], [12.699, 5.738, 6.635], [3.87, 2.23, 10.002], [4.681, 11.161, 0.504], [11.019, 3.432, 11.693], [7.929, 7.388, 6.489], [8.182, 10.268, 8.453], [9.633, 10.125, 2.212], [1.313, 8.492, 12.847], [0.73, 10.028, 8.46], [6.232, 10.083, 5.455], [1.675, 4.051, 11.971], [1.227, 7.406, 10.672], [11.185, 2.59, 9.297], [1.524, 10.875, 4.807], [2.654, 2.59, 4.956], [3.165, 8.285, 1.446], [7.286, 3.772, 3.73], [4.554, 4.12, 5.748], [11.101, 7.248, 5.344], [12.455, 11.228, 1.108]], "S": [[4.359, 0.151, 9.35], [1.712, 2.178, 10.735], [8.046, 10.993, 10.522], [0.575, 12.139, 9.024], [10.384, 4.694, 2.256], [2.013, 5.836, 6.632], [12.653, 12.363, 5.229], [2.372, 8.777, 9.263], [11.722, 9.197, 9.34], [1.931, 1.615, 6.98], [5.074, 7.233, 0.923], [3.464, 0.801, 3.78], [9.323, 8.061, 1.022], [6.128, 10.532, 7.66], [6.908, 10.996, 0.78], [12.027, 5.353, 8.759], [5.134, 4.616, 3.223], [2.769, 5.708, 10.837], [0.26, 9.431, 6.353], [10.241, 1.044, 3.606], [8.203, 9.007, 4.967], [6.336, 2.44, 5.582], [11.077, 1.825, 0.346], [7.583, 2.31, 1.95], [10.002, 0.605, 10.167], [12.649, 4.927, 12.459], [12.172, 3.597, 5.956], [2.486, 3.525, 1.031], [0.624, 0.035, 1.885], [10.406, 11.367, 0.374], [5.188, 3.059, 11.597], [8.664, 8.053, 8.527], [4.452, 9.944, 11.624], [12.207, 9.729, 2.8], [3.692, 10.293, 2.34], [9.381, 5.796, 6.03], [3.101, 11.034, 6.655], [5.807, 6.824, 6.705], [6.543, 11.992, 4.334], [4.312, 3.727, 8.394], [9.83, 11.097, 7.203], [0.867, 10.615, 12.407], [1.961, 7.14, 2.989], [3.6, 0.049, 12.823]], "Sb": [[8.052, 1.338, 11.615], [8.476, 4.212, 11.639], [7.934, 1.125, 8.805], [12.723, 7.456, 1.86], [4.507, 2.108, 0.851], [8.856, 6.613, 2.971], [6.841, 9.299, 11.942], [0.394, 3.482, 3.803], [4.523, 8.077, 4.987], [8.764, 3.88, 8.792]]}}, "run_times": ["a learned potential's quench at 0.5 K/ps in LAMMPS, 4 melts to a run, 4 runs (400 atoms): 7,122 to 7,160 s each on 4 vCPUs (AMD EPYC).", "a learned potential's quench of 6 small cells in LAMMPS (81 atoms): 266 s on 4 vCPUs (AMD EPYC).", "r²SCAN-D3 relaxation, 6 runs (80 to 83 atoms): 101 to 202 s each on 16 vCPUs (AMD EPYC).", "r²SCAN-D3 single point, 6 runs (80 to 83 atoms): 11 to 12 s each on 16 vCPUs (AMD EPYC).", "HSE06 single point, 6 runs (80 to 83 atoms): 23 to 33 s each on 16 vCPUs (AMD EPYC)."]}